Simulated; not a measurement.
{"material": "amorphous Si₇₇Al₂₃ oxynitride with 13% N", "family": "silicate, aluminate and oxynitride glasses", "design": {"Al": 23, "Mg": 0, "Sr": 0, "La": 0, "Y": 0, "Sc": 0, "Ta": 0, "Ti": 0, "nitrogen": 13}, "nominal_atomic_percent": {"Si": 27.8, "Al": 8.3, "O": 55.59, "N": 8.31}, "method": "One small cell of this glass, which a learned potential quenched from the melt. r²SCAN in the DFT code relaxed the atoms without spin, in a cell whose volume the potential had set, and HSE06 was run on the result. A gap lies between a cell's highest filled and lowest empty levels at Γ, so tail and defect states count. The formation energy is from the elements' crystals and O₂ and N₂ molecules, with no correction. The quench is many orders of magnitude faster than any real melt's, and the glass has no hydrogen or pores, so a deposited film may be denser or lighter. This composition may crystallise, unmix or lose nitrogen when it is really melted.", "check_against_measurements": "None of these values has been checked against measurements.", "atoms_in_the_cell": {"Al": 7, "N": 7, "O": 46, "Si": 23}, "shows_crystalline_order": false, "formation_energy_ev_per_atom": -2.642, "r2scan_gap_ev": 4.306, "hse06_gap_ev": 5.293, "relaxation": {"converged": true, "steps": 5, "energy_change_ev": -0.122, "largest_force_left_ev_per_angstrom": 0.058}, "structure_from_the_learned_potential": {"cubic_cell_side_angstrom": 10.423, "positions_angstrom": {"Al": [[4.695, 1.584, 7.343], [6.319, 7.214, 7.103], [4.809, 5.689, 8.641], [2.208, 0.311, 4.383], [7.004, 2.742, 7.705], [3.04, 6.566, 2.157], [4.597, 4.425, 5.96]], "N": [[10.219, 4.057, 0.087], [7.577, 2.783, 9.512], [2.115, 2.712, 10.065], [10.041, 7.226, 4.354], [1.211, 9.596, 5.618], [0.133, 9.256, 0.455], [1.557, 2.091, 4.679]], "O": [[4.892, 4.35, 4.286], [2.046, 6.217, 3.521], [8.593, 7.815, 9.677], [1.102, 0.632, 8.203], [10.408, 6.103, 1.909], [6.403, 6.602, 8.899], [2.864, 4.354, 5.996], [8.961, 4.643, 8.162], [0.921, 2.533, 2.115], [6.879, 0.357, 3.993], [7.362, 6.543, 3.664], [8.016, 5.321, 0.027], [6.792, 7.159, 1.158], [5.232, 8.527, 7.319], [0.153, 8.666, 8.116], [3.608, 6.902, 8.752], [2.377, 7.937, 1.367], [9.305, 1.94, 3.788], [5.275, 5.77, 6.873], [0.154, 4.351, 3.839], [10.145, 1.408, 0.115], [6.311, 4.619, 2.181], [7.688, 7.462, 6.105], [2.747, 9.174, 7.756], [8.027, 0.071, 9.988], [0.401, 3.601, 6.632], [4.717, 6.623, 2.54], [8.827, 5.213, 5.586], [1.199, 9.662, 3.058], [2.784, 0.04, 0.829], [0.499, 6.668, 9.81], [5.369, 3.261, 7.158], [3.739, 1.009, 8.933], [4.501, 9.106, 9.767], [4.281, 4.371, 9.619], [8.653, 0.185, 2.008], [2.73, 2.248, 7.212], [2.23, 5.222, 0.813], [5.044, 1.097, 5.75], [6.266, 1.124, 8.195], [8.234, 2.828, 6.516], [3.924, 3.6, 1.722], [5.453, 2.156, 3.175], [5.559, 0.91, 0.299], [3.87, 0.131, 3.802], [9.208, 9.752, 4.377]], "Si": [[1.85, 3.127, 6.02], [8.431, 6.656, 4.921], [0.62, 2.65, 0.538], [6.891, 1.216, 9.753], [0.165, 8.912, 4.433], [5.294, 0.883, 4.184], [10.196, 8.108, 9.602], [6.294, 6.25, 2.442], [1.25, 9.605, 7.343], [0.34, 2.727, 3.631], [4.012, 8.397, 8.36], [2.228, 1.687, 8.684], [9.335, 0.086, 0.558], [8.678, 4.075, 9.692], [4.164, 0.133, 10.332], [0.569, 5.531, 0.517], [7.461, 6.786, 10.164], [8.452, 0.527, 3.583], [1.643, 9.338, 1.397], [9.255, 4.073, 6.651], [3.224, 3.923, 0.302], [5.132, 3.688, 2.855], [0.473, 5.937, 3.478]]}}, "structure_relaxed_by_dft": {"cubic_cell_side_angstrom": 10.423, "positions_angstrom": {"Al": [[4.667, 1.632, 7.345], [6.308, 7.237, 7.076], [4.8, 5.668, 8.621], [2.254, 0.275, 4.39], [7.011, 2.719, 7.671], [3.071, 6.609, 2.203], [4.617, 4.444, 5.92]], "N": [[10.208, 4.056, 0.095], [7.585, 2.785, 9.477], [2.092, 2.699, 10.073], [10.044, 7.216, 4.36], [1.229, 9.581, 5.629], [0.103, 9.266, 0.469], [1.596, 2.061, 4.677]], "O": [[4.964, 4.351, 4.26], [2.072, 6.244, 3.55], [8.564, 7.848, 9.648], [1.102, 0.622, 8.209], [0.002, 6.081, 1.938], [6.395, 6.6, 8.884], [2.882, 4.347, 5.933], [8.991, 4.636, 8.142], [0.894, 2.51, 2.122], [6.894, 0.399, 4.061], [7.365, 6.49, 3.65], [8.046, 5.335, 10.419], [6.797, 7.145, 1.143], [5.22, 8.54, 7.334], [0.146, 8.652, 8.119], [3.619, 6.891, 8.8], [2.369, 7.932, 1.354], [9.326, 1.951, 3.841], [5.252, 5.8, 6.857], [0.234, 4.344, 3.868], [10.111, 1.417, 0.104], [6.306, 4.597, 2.109], [7.68, 7.454, 6.075], [2.734, 9.154, 7.806], [7.983, 0.094, 10.037], [0.416, 3.601, 6.594], [4.745, 6.624, 2.546], [8.82, 5.19, 5.565], [1.208, 9.644, 3.07], [2.765, 0.033, 0.835], [0.463, 6.679, 9.833], [5.378, 3.291, 7.164], [3.724, 0.999, 8.928], [4.507, 9.111, 9.789], [4.274, 4.347, 9.613], [8.674, 0.237, 2.054], [2.736, 2.266, 7.228], [2.208, 5.214, 0.794], [4.968, 1.182, 5.728], [6.244, 1.13, 8.189], [8.25, 2.816, 6.498], [3.895, 3.628, 1.734], [5.436, 2.125, 3.111], [5.526, 0.944, 0.298], [3.911, 0.078, 3.788], [9.222, 9.759, 4.404]], "Si": [[1.869, 3.125, 6.0], [8.425, 6.637, 4.907], [0.595, 2.646, 0.547], [6.861, 1.242, 9.745], [0.165, 8.903, 4.455], [5.292, 0.898, 4.177], [10.171, 8.114, 9.607], [6.308, 6.219, 2.417], [1.254, 9.584, 7.357], [0.363, 2.714, 3.656], [4.019, 8.381, 8.392], [2.222, 1.682, 8.687], [9.3, 0.105, 0.587], [8.69, 4.076, 9.661], [4.149, 0.135, 10.34], [0.554, 5.53, 0.53], [7.449, 6.784, 10.142], [8.463, 0.549, 3.635], [1.623, 9.323, 1.404], [9.268, 4.059, 6.634], [3.207, 3.927, 0.301], [5.148, 3.678, 2.825], [0.507, 5.935, 3.5]]}}, "run_times": ["a learned potential's quench at 7 K/ps in LAMMPS, 4 melts to a run, 4 runs (399 atoms): 4,625 to 6,716 s each on 4 vCPUs (AMD EPYC).", "a learned potential's quench of 6 small cells in LAMMPS (83 atoms): 472 s on 4 vCPUs (AMD EPYC).", "r²SCAN relaxation, 6 runs (78 to 83 atoms): 18 to 93 s each on 16 vCPUs (AMD EPYC).", "r²SCAN single point, 6 runs (78 to 83 atoms): 6 to 13 s each on 16 vCPUs (AMD EPYC, Intel Xeon).", "HSE06 single point, 6 runs (78 to 83 atoms): 12 to 29 s each on 16 vCPUs (AMD EPYC, Intel Xeon)."]}